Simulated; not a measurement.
{"formula": "Li2Ba2USe5", "space_group": "C2/m", "property": "Bader charges", "method": {"name": "r²SCAN+rVV10, with Bader's analysis of the density", "program": "our DFT code", "known_error": "In our tests on over 100 crystals, our DFT code's and VASP's mean charges of an element differed by 0.01 e in the median, and by about 0.3 e at most, in perchlorates, where our DFT code's match a calculation with all the electrons."}, "notes": ["Sites are numbered by element in the order of the structure's list, and are given only where an element's atoms differ by 0.05 e or more.", "A Bader charge is not an oxidation state: in a salt it's usually smaller, and in an alloy it also counts how the atoms share the space.", "Our own script averages the atoms' charges, and gives any maximum of the density on a bond between two like atoms of a non-metal or metalloid to those atoms.", "The values leave out spin–orbit coupling.", "The remaining notes are on the crystal's structure and ground state.", "A partly filled 5f shell has several states in r²SCAN, and a calculation can end in one that is up to 0.1 eV per atom above the lowest, with another gap and another ranking of the magnetic orders.", "The ground state's moments on uranium are the spins alone, without the orbital moments that spin–orbit coupling brings. The real moments on uranium, and their order, may be quite different, or they may vanish.", "r²SCAN puts the filled 5f levels of uranium too high and the empty ones too low, so the real gap may be much wider than r²SCAN's.", "With spin–orbit coupling a gap in r²SCAN+rVV10 is usually too narrow, so it needn't be nearer the real one than the gap without.", "r²SCAN+rVV10 can choose the wrong magnetic order, or give one to a crystal that really has none."], "structure": {"cell": {"a": 14.147, "b": 4.334, "c": 10.089, "beta": 118.52}, "sites": [["Li", "4i", 0.4269, 0, 0.6757], ["Ba", "4i", 0.1703, 0, 0.7186], ["U", "2a", 0, 0, 0], ["Se", "2d", 0, 0.5, 0.5], ["Se", "4i", 0.1585, 0, 0.3006], ["Se", "4i", 0.3917, 0, 0.0645]], "relaxed_in": "r²SCAN+rVV10", "starting_structure": "a guess, made by putting other elements into another crystal's structure, and relaxing or resizing it with learned potentials"}, "values": {"mean_charges_e": {"Li": 0.88, "Ba": 1.46, "U": 1.96, "Se": -1.33}, "charges_of_unlike_sites_e": {"Se1": -1.48, "Se2": -1.31, "Se3": -1.27}, "mean_basin_volumes_Å3": {"Li": 3.7, "Ba": 27.5, "U": 21.1, "Se": 37.7}}, "ground_state": {"method": "r²SCAN+rVV10", "program": "our DFT code", "energy_above_hull_meV_per_atom": 0, "magnetic_order": "antiferromagnetic"}, "run_times": {"this_property": ["Our DFT code, r²SCAN+rVV10 single point with Bader charges (20 atoms, 80 k-points, spin-polarised): 4.5 min on 16 vCPUs (Intel Xeon)."]}}